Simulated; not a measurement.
{"series": "Adsorption of fluorinating gases on Si(100)-(2×1), with one F on each dimer atom", "what_changes": "the gas", "about": "These values are gathered from the members' own records, and the series may have further members that aren't given here. A pair of members is compared in the methods that have both. The methods disagree on it if two put it in opposite orders, each by more than any stated margin, and it's otherwise too close to tell if one is within that margin. Signs are counted likewise. A percentage is null where the mean size is within the margin. Agreement between methods doesn't show that they're right.", "quantities": [{"quantity": "adsorption energy, in eV", "methods_and_checks": ["Plane-wave PAW DFT, with one adsorbate in a periodic slab's cell. A learned potential proposed the poses, r²SCAN+rVV10 relaxed the best, and the other functionals took its lowest structure, which they relaxed again on metals and left as it was elsewhere, so another form may be lower in them. Each value is for the lowest structure found in which the adsorbate stays whole, counted from the clean slab and the free adsorbate, and is negative for binding. A member that reacted in every start, or in effect in its lowest structure, is missing. Reactions weren't searched for and no barrier was calculated, so a member with no remark on a lower product may be only metastable too. Members can also differ in their cell, as each one's coverage shows, and unlike surfaces in their slab's thickness and in how fully they're ended."], "members": [{"member": "HF", "note": "0.8 per nm²; hydrogen-bonded; its class is unchecked against measurements", "r²SCAN+rVV10": -0.42, "rev-vdW-DF2": -0.34, "RPBE-D3": -0.25, "HSE06-D3": -0.32, "ωB97M-V": -0.41}, {"member": "F2", "note": "0.8 per nm²; no bond to the surface; the search also met a lower product of a reaction, at -8.54 eV in r²SCAN+rVV10; its class is unchecked against measurements", "r²SCAN+rVV10": -0.23, "rev-vdW-DF2": -0.17, "RPBE-D3": -0.05, "HSE06-D3": -0.03, "ωB97M-V": -0.13}, {"member": "NF3", "note": "0.8 per nm²; no bond to the surface; the search also met a lower product of a reaction, at -12.57 eV in r²SCAN+rVV10; its class is unchecked against measurements", "r²SCAN+rVV10": -0.27, "rev-vdW-DF2": -0.16, "RPBE-D3": -0.04, "HSE06-D3": -0.11, "ωB97M-V": -0.23}, {"member": "SF6", "note": "0.8 per nm²; no bond to the surface; the search also met a lower product of a reaction, at -4.11 eV in r²SCAN+rVV10; its class is unchecked against measurements", "r²SCAN+rVV10": -0.31, "rev-vdW-DF2": -0.2, "RPBE-D3": -0.13, "HSE06-D3": -0.22, "ωB97M-V": -0.28}, {"member": "ClF3", "note": "0.8 per nm²; no bond to the surface; the search also met a lower product of a reaction, at -11.68 eV in r²SCAN+rVV10; its class is unchecked against measurements", "r²SCAN+rVV10": -0.56, "rev-vdW-DF2": -0.46, "RPBE-D3": -0.29, "HSE06-D3": -0.42, "ωB97M-V": -0.56}, {"member": "XeF2", "note": "0.8 per nm²; no bond to the surface, reaching below the outermost atoms; the search also met a lower product of a reaction, at -7.22 eV in r²SCAN+rVV10; its class is unchecked against measurements", "r²SCAN+rVV10": -0.66, "rev-vdW-DF2": -0.57, "RPBE-D3": -0.43, "HSE06-D3": -0.61, "ωB97M-V": -0.73}], "agreement": {"margin": 0.05, "all methods": {"on_each_member's_sign": {"agree": 4, "disagree": 0, "too_close_to_tell": 2}, "on_each_pair's_order": {"agree": 11, "disagree": 0, "too_close_to_tell": 4}}, "rev-vdW-DF2 against r²SCAN+rVV10": {"on_each_member's_sign": {"agree": 6, "disagree": 0}, "on_each_pair's_order": {"agree": 12, "disagree": 0, "too_close_to_tell": 3}, "mean_difference": 0.0917, "mean_absolute_difference_as_percent_of_the_mean_size": 22.4, "mean_absolute_difference_in_changes_between_members_as_percent_of_their_mean_size": 11.2}, "RPBE-D3 against r²SCAN+rVV10": {"on_each_member's_sign": {"agree": 4, "disagree": 0, "too_close_to_tell": 2}, "on_each_pair's_order": {"agree": 12, "disagree": 0, "too_close_to_tell": 3}, "mean_difference": 0.21, "mean_absolute_difference_as_percent_of_the_mean_size": 51.4, "mean_absolute_difference_in_changes_between_members_as_percent_of_their_mean_size": 22.4}, "HSE06-D3 against r²SCAN+rVV10": {"on_each_member's_sign": {"agree": 5, "disagree": 0, "too_close_to_tell": 1}, "on_each_pair's_order": {"agree": 13, "disagree": 0, "too_close_to_tell": 2}, "mean_difference": 0.123, "mean_absolute_difference_as_percent_of_the_mean_size": 30.2, "mean_absolute_difference_in_changes_between_members_as_percent_of_their_mean_size": 31.9}, "ωB97M-V against r²SCAN+rVV10": {"on_each_member's_sign": {"agree": 6, "disagree": 0}, "on_each_pair's_order": {"agree": 13, "disagree": 0, "too_close_to_tell": 2}, "mean_difference": 0.0183, "mean_absolute_difference_as_percent_of_the_mean_size": 10.2, "mean_absolute_difference_in_changes_between_members_as_percent_of_their_mean_size": 31.6}}}]}